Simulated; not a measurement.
{"property": "the binding of an adsorbed atom to a step, and its effect on the step's energy", "crystal": "fcc Rh", "terrace": "(111)", "step": "the B step (close-packed, with a triangular microfacet)", "guest": "O", "series": ["Adsorbed atoms at the B step (close-packed, with a triangular microfacet) on Rh(111), by the guest", "O adsorbed at steps, by the surface and its step"], "method": "Plane-wave PAW DFT in VASP 6.6.1, in r²SCAN+rVV10, PBEsol and RPBE, with the datasets O and Rh (made for PBE), a cutoff of 400 eV and 0.3 eV of first-order Methfessel–Paxton smearing, from which the energies are extrapolated to none. In rVV10, b is 11.95. PBEsol relaxed the atoms, keeping their symmetry, until no force passed 0.020 eV/Å, with rough real-space projectors and 8 k-points in the whole zone. Each method's energy is a single point on that structure, stretched to the method's own bulk lattice, on 18 k-points in PBEsol and as dense a mesh in the others. The runs have no spin. There is no spin–orbit, zero-point or thermal term. No reconstruction was tried, though some real faces and edges have one. The slab is a (332) vicinal face of 81 atoms, about 5 layers thick with its lowest 39 atoms held, whose terraces are 12.3 Å wide. It has one guest in each 8.0 Å along the steps. All sites share that cell and k-mesh, and the single points have a dipole correction.", "definitions": "The guest was relaxed from 4 hollow, bridge and top sites in the terrace's middle, and from 7 at the step: the hollows beside its edge or its foot, which is the lower terrace's first bare row, and the edge's bridges and tops. Of those starts, 1 was stopped after at most 15 steps, while still moving and over 0.5 eV above the lowest at the same place. Starts that ended alike are listed once, and one that slid to a repeat of a terrace's site nearer to a step is left out, though it can lie lower. Up to three sites at each place, within 0.15 eV of its lowest, then had each method's single point. No vibrations were calculated, so some sites may be saddles. Sites under the surface, at kinks or in place of a host's atom weren't tried, and may lie lower. The binding is the lowest energy in the terrace's middle less the lowest at the step, so a positive one means that the guest gathers at steps. The ratio of occupancies is the Boltzmann factor of that alone, for dilute guests in equilibrium. The change in the step's energy is for moving one guest from the terraces to each 8.0 Å of step. Distances are PBEsol's, with the edge and the terrace's plane taken at the unrelaxed sites, and neighbours' coordinates are along the step, across it towards the lower terrace, and up from the terrace. A change in the work function is from the clean slab's, is converged only to about 0.04 eV, and is left out where a run's density hadn't settled enough for that.", "known_errors": "This method missed our check against 30 observations of whether a guest gathers at steps, which asked it to beat always guessing steps. The sign of r²SCAN+rVV10's binding was right in 27 of the 29 that it was run on, and PBEsol's and RPBE's in 28 of 30, exactly as many as by that guess. Every wrong sign was that of a binding within about 0.06 eV of zero, and r²SCAN+rVV10's for Fe in Pt compared unlike magnetic states. The test is weak: only two of the observed guests stay on terraces, several were seen as rows and not as single atoms, and it doesn't test the binding's size. Those counts are for our usual k-mesh. On a denser one, r²SCAN+rVV10's binding of S on Cu(100) goes from just under zero to 0.02 eV, which makes that sign wrong too. The cell's size is the largest numerical error that we found. In PBEsol tests of guests on Cu, Mo and Ru, terraces about 1.5 times as wide moved the binding by 0.01 to 0.12 eV, which is 5 to 40% of those over 0.1 eV. From five to seven layers, that of Cu in Mo ranged from 0.30 to 0.35 eV. From five to eight, that of In in Cu fell from 0.13 to 0.09 eV, though on a denser k-mesh only from 0.11 to 0.10. Denser meshes moved four guests' bindings by at most 0.02 eV (17%), but that of S on a thinner slab of Cu(100) from 0.03 to 0.06 eV. For 40 guests on Cu and Ag that we chose for their sensitivity to the mesh, one 1.4 times as dense each way as our usual one moved the bindings by a median of 0.03 eV and by at most 0.05 eV, and those over 0.1 eV by 4 to 30%. On Al, a mesh 1.7 times as dense each way as our usual one moved them by up to 0.05 eV, which took that of Ag from 0.25 to 0.20 eV (20%). Relaxing in each method moved those of In and O on Cu, which have no spin, by under 0.01 eV (5%). In r²SCAN+rVV10 it lowered that of Mo in Cu, whose moment differs between methods, by 0.03 eV (19%). Randomly moved starts found no lower site in four cases.", "binding_to_the_step_eV": {"r²SCAN+rVV10": 0.15, "PBEsol": 0.18, "RPBE": 0.24}, "agreement": "The methods agree on its sign, and their range is 48% of their mean.", "lowest_at_the_step": {"r²SCAN+rVV10": "site 3, or site 4, within 0.05 eV", "PBEsol": "site 3, or site 4, within 0.05 eV", "RPBE": "site 4"}, "check_of_the_k_mesh": "On the relaxations' mesh, which is about 1.5 times as coarse each way, PBEsol's binding changes by +22 meV (12%), and its energies relative to the terrace by up to 22 meV. The values' own mesh usually errs by much less.", "log10_of_the_ratio_of_the_best_step_site's_occupancy_to_the_best_terrace_site's": {"25 °C": {"r²SCAN+rVV10": 2.5, "PBEsol": 3.1, "RPBE": 4.0}, "200 °C": {"r²SCAN+rVV10": 1.6, "PBEsol": 2.0, "RPBE": 2.5}, "400 °C": {"r²SCAN+rVV10": 1.1, "PBEsol": 1.4, "RPBE": 1.8}}, "change_in_the_step's_energy_at_this_coverage_meV_per_ang": {"r²SCAN+rVV10": -18, "PBEsol": -23, "RPBE": -29}, "clean_step_energy_from_thicker_slabs_meV_per_ang": {"r²SCAN+rVV10": 191, "PBEsol": 195, "RPBE": 148}, "sites": [{"site": 1, "place": "on the terrace, in an fcc hollow", "nearest_atoms": "3 Rh of the terrace at 1.98 to 1.99 Å", "above_the_terrace's_plane_ang": 1.23, "energy_relative_to_the_lowest_on_the_terrace_eV": {"r²SCAN+rVV10": 0.0, "PBEsol": 0.0, "RPBE": 0.0}, "neighbours_from_the_guest_ang": ["Rh 1.36 0.76 -1.22", "Rh -1.36 0.76 -1.22", "Rh 0.00 -1.58 -1.20"]}, {"site": 2, "place": "on the terrace, in an hcp hollow", "nearest_atoms": "3 Rh of the terrace at 1.97 to 1.98 Å", "above_the_terrace's_plane_ang": 1.19, "energy_relative_to_the_lowest_on_the_terrace_eV": {"r²SCAN+rVV10": 0.06, "PBEsol": 0.05, "RPBE": 0.05}}, {"site": 3, "place": "at the step, in an fcc hollow", "nearest_atoms": "2 Rh of the edge at 1.98 Å and 1 Rh of the terrace at 2.00 Å", "beyond_the_edge_ang": -0.75, "above_the_edge_ang": 1.22, "energy_relative_to_the_lowest_on_the_terrace_eV": {"r²SCAN+rVV10": -0.15, "PBEsol": -0.18, "RPBE": -0.16}, "neighbours_from_the_guest_ang": ["Rh 1.37 0.63 -1.28", "Rh -1.37 0.63 -1.28", "Rh 0.00 -1.60 -1.20"]}, {"site": 4, "place": "at the step", "nearest_atoms": "2 Rh of the edge at 1.86 Å", "beyond_the_edge_ang": 0.53, "above_the_edge_ang": 1.05, "energy_relative_to_the_lowest_on_the_terrace_eV": {"r²SCAN+rVV10": -0.12, "PBEsol": -0.18, "RPBE": -0.24}}, {"site": 5, "place": "at the step, in an hcp hollow", "nearest_atoms": "2 Rh of the terrace at 1.98 Å and 1 Rh of the edge at 1.99 Å", "beyond_the_edge_ang": -1.59, "above_the_edge_ang": 1.21, "energy_above_this_place's_lowest_in_the_relaxations_eV": {"PBEsol": 0.31}}, {"site": 6, "place": "at the step", "nearest_atoms": "2 Rh of the edge at 1.96 Å and 1 Rh of the foot at 2.07 Å", "beyond_the_edge_ang": 1.25, "above_the_edge_ang": -0.06, "energy_above_this_place's_lowest_in_the_relaxations_eV": {"PBEsol": 0.46}}, {"site": 7, "place": "at the step, in an fcc hollow", "nearest_atoms": "2 Rh of the terrace at 1.98 Å and 1 Rh of the foot at 2.02 Å", "beyond_the_edge_ang": 2.42, "above_the_edge_ang": -0.9, "energy_above_this_place's_lowest_in_the_relaxations_eV": {"PBEsol": 0.58}}, {"site": 8, "place": "at the step", "nearest_atoms": "1 Rh of the terrace at 2.02 Å, 1 Rh of the edge at 2.04 Å and 2 Rh of the foot at 2.08 Å", "beyond_the_edge_ang": 1.7, "above_the_edge_ang": -0.79, "energy_above_this_place's_lowest_in_the_relaxations_eV": {"PBEsol": 1.0}}, {"site": 9, "place": "at the step", "nearest_atoms": "1 Rh of the edge at 1.72 Å", "beyond_the_edge_ang": 0.85, "above_the_edge_ang": 1.49, "energy_above_this_place's_lowest_in_the_relaxations_eV": {"PBEsol": 1.13}}], "clean_slab_in_PBEsol": {"work_function_eV": 5.08, "atom_of_the_terrace": {"neighbours_within_3.2_ang": 9, "filled_d_states'_centre_relative_to_the_Fermi_level_eV": -2.54}, "atom_of_the_foot": {"neighbours_within_3.2_ang": 11, "filled_d_states'_centre_relative_to_the_Fermi_level_eV": -2.91}, "atom_of_the_edge": {"neighbours_within_3.2_ang": 7, "filled_d_states'_centre_relative_to_the_Fermi_level_eV": -2.35}}, "bulk_lattices_ang": {"r²SCAN+rVV10": {"a": 3.795}, "PBEsol": {"a": 3.774}, "RPBE": {"a": 3.848}}, "doubts": ["This metal is nearly magnetic, and spin wasn't tried, so r²SCAN+rVV10's values may not be of its lowest state."], "run_times": ["r²SCAN+rVV10 fit of a bulk lattice, in VASP (1 atoms): 94 s on 16 vCPUs (AMD EPYC).", "PBEsol fit of a bulk lattice, in VASP (1 atoms): 28 s on 16 vCPUs (Intel Xeon).", "RPBE fit of a bulk lattice, in VASP (1 atoms): 28 s on 16 vCPUs (AMD EPYC).", "PBEsol relaxation of a slab, in VASP (27 atoms): 753 s on 16 vCPUs (AMD EPYC).", "PBEsol relaxation of a slab, in VASP, 10 runs (82 atoms): 607 to 1,698 s each on 32 vCPUs (AMD EPYC).", "PBEsol relaxation of a slab, in VASP, which ended unfinished, 2 runs (82 atoms): 1,516 to 2,275 s each on 32 vCPUs (AMD EPYC).", "PBEsol single point of a slab, in VASP, 6 runs (81 to 82 atoms): 611 to 1,194 s each on 32 vCPUs (AMD EPYC, Intel Xeon).", "r²SCAN+rVV10 single point of a slab, in VASP, 4 runs (82 atoms): 1,109 to 1,777 s each on 32 vCPUs (AMD EPYC, Intel Xeon).", "RPBE single point of a slab, in VASP, 4 runs (82 atoms): 1,010 to 1,190 s each on 32 vCPUs (AMD EPYC, Intel Xeon)."]}